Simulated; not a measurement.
{"title": "Ordered monolayers of R–SH (R = dodecyl) on bare Pt(111)", "method": "Plane-wave PAW DFT in VASP 6.6.1, at 0 K with no vibrations. rev-vdW-DF2 relaxed the structures, and r²SCAN+rVV10, optB88-vdW and BEEF-vdW are single points on those. The three vdW-DFs use VASP's recommended PAW datasets at 500 eV, and r²SCAN+rVV10 harder ones at 600 eV. The single points have real-space projectors, a dipole correction and on a metal a finer mesh of k-points than the relaxations. Smearing is Gaussian, of 0.15 eV on a metal and otherwise 0.03, and energies are extrapolated to none. At each density, rigid molecules with extended chains were packed from random starts, the learned potential PET-MAD-S with D3 relaxed and varied the best of those, and DFT relaxed the lowest few. The free molecule is the lowest of up to four conformers, with its chain extended.", "known_errors": "This kind of calculation missed our marks against measured monolayers, each of which was compared at its measured density, or else at the one with the lowest energy per molecule. For 33 layers the change of work function was off by 0.5 to 0.6 eV (69 to 87%, by the functional), mostly too negative, which is about as poor as guessing one value. Only 8 of those were measured from a clean face, and there rev-vdW-DF2 was off by 0.4 eV (56%). The tilts of 22 were off by 23° (109%), mostly too large. The thicknesses of 13 were off by 18%, and the densities of 18 by 19%, both mostly too small. The energies are unchecked. A second, harder search of 55 random layers found a packing over 0.1 eV lower for 3 of them, by up to 0.3 eV (16%). It moved their changes of work function, which depend strongly on the packing, by about 0.14 eV (12%) on average, and by up to 1.6 eV. Finer k-points moved 16 layers' energies by at most 0.02 eV (0.3% on average). The layer is a perfect crystal with at most three molecules in its cell, on a flat face. So small a cell can space the heads unevenly, which overstates a layer's crowding. A real layer has disordered chains, domains and pinholes, and may rebuild the face, as thiolates do on Cu, Ag and Au by binding adatoms. The search started from the stated form of the head, with acidic protons free to move, so another form may be lower. No barrier to forming the layer, or to its falling apart, was calculated. The energies leave out the entropy that a gas loses on binding, and any solvent, so they don't by themselves say which density forms. ", "face": {"name": "bare Pt(111)", "made": "The slab was cut from the bulk crystal, with 4 atomic layers. The lowest 2 are held at the bulk's places. It keeps the lattice constants of r²SCAN+rVV10, and was relaxed again in each layer's own cell."}, "molecule": {"formula": "C₁₂H₂₆S", "smiles": "SCCCCCCCCCCCC", "R": "dodecyl"}, "equation": "R–SH → RS* + ½ H₂", "notation": "* marks what is on the face, and a negative energy is downhill from the clean face and the gas. A tilt is from the face's normal, and the thickness runs from the clean face's highest atom to each molecule's highest, both other than H, and is averaged over the cell's molecules. The change of work function is that of the vacuum level over the face, against that under the slab.", "layers": [{"molecules_per_nm²": 5.0, "area_per_molecule_Å²": 20.0, "molecules_in_the_cell": 1, "k_points": "10×10", "energy_of_the_equation_per_molecule_eV": {"rev-vdW-DF2": -2.34, "r²SCAN+rVV10": -2.52, "optB88-vdW": -2.67, "BEEF-vdW": -1.6}, "energy_per_area_in_rev-vdW-DF2_eV_per_nm²": -11.7, "change_of_work_function_eV": {"rev-vdW-DF2": -2.36, "r²SCAN+rVV10": -2.33, "optB88-vdW": -2.32, "BEEF-vdW": -2.18}, "work_function_of_the_clean_slab_eV": {"rev-vdW-DF2": 5.98, "r²SCAN+rVV10": 5.84, "optB88-vdW": 5.99, "BEEF-vdW": 5.92}, "tilt_of_each_tail_degrees": [32], "thickness_Å": 15.1, "gauche_bonds_within_the_cell's_tails": 0, "each_molecule's_bonds_to_the_face_Å": ["S–Pt 2.32, S–Pt 2.33"], "packings_relaxed_with_the_potential": 51, "DFT's_other_packings_above_it_eV_per_molecule": [0.05, 0.11]}, {"molecules_per_nm²": 4.28, "area_per_molecule_Å²": 23.4, "molecules_in_the_cell": 2, "k_points": "4×9", "energy_of_the_equation_per_molecule_eV": {"rev-vdW-DF2": -2.5, "r²SCAN+rVV10": -2.67, "optB88-vdW": -2.81, "BEEF-vdW": -1.85}, "energy_per_area_in_rev-vdW-DF2_eV_per_nm²": -10.7, "change_of_work_function_eV": {"rev-vdW-DF2": -2.2, "r²SCAN+rVV10": -2.18, "optB88-vdW": -2.17, "BEEF-vdW": -2.04}, "work_function_of_the_clean_slab_eV": {"rev-vdW-DF2": 5.99, "r²SCAN+rVV10": 5.84, "optB88-vdW": 6.0, "BEEF-vdW": 5.92}, "tilt_of_each_tail_degrees": [40, 40], "thickness_Å": 13.7, "gauche_bonds_within_the_cell's_tails": 0, "each_molecule's_bonds_to_the_face_Å": ["S–Pt 2.31, S–Pt 2.32", "S–Pt 2.32, S–Pt 2.33, S–Pt 2.87"], "packings_relaxed_with_the_potential": 80, "DFT's_other_packings_above_it_eV_per_molecule": [0.07, 0.08]}, {"molecules_per_nm²": 3.75, "area_per_molecule_Å²": 26.7, "molecules_in_the_cell": 1, "k_points": "9×9", "energy_of_the_equation_per_molecule_eV": {"rev-vdW-DF2": -2.57, "r²SCAN+rVV10": -2.75, "optB88-vdW": -2.87, "BEEF-vdW": -1.92}, "energy_per_area_in_rev-vdW-DF2_eV_per_nm²": -9.6, "change_of_work_function_eV": {"rev-vdW-DF2": -2.11, "r²SCAN+rVV10": -2.09, "optB88-vdW": -2.07, "BEEF-vdW": -1.95}, "work_function_of_the_clean_slab_eV": {"rev-vdW-DF2": 5.97, "r²SCAN+rVV10": 5.83, "optB88-vdW": 5.98, "BEEF-vdW": 5.91}, "tilt_of_each_tail_degrees": [48], "thickness_Å": 12.1, "gauche_bonds_within_the_cell's_tails": 0, "each_molecule's_bonds_to_the_face_Å": ["S–Pt 2.31, S–Pt 2.32, S–Pt 2.90"], "packings_relaxed_with_the_potential": 61, "DFT's_other_packings_above_it_eV_per_molecule": [0.04, 0.05]}], "between_the_densities": {"molecules_per_nm²_with_the_lowest_energy_per_molecule": {"rev-vdW-DF2": 3.75, "r²SCAN+rVV10": 3.75, "optB88-vdW": 3.75, "BEEF-vdW": 3.75}, "one_density_is_within_0.05_eV_of_the_lowest_in_every_method": true, "energy_of_each_added_molecule_eV": {"from 3.75 to 4.28 per nm²": {"rev-vdW-DF2": -2.0, "r²SCAN+rVV10": -2.1, "optB88-vdW": -2.4, "BEEF-vdW": -1.4}, "from 4.28 to 5.00 per nm²": {"rev-vdW-DF2": -1.4, "r²SCAN+rVV10": -1.6, "optB88-vdW": -1.8, "BEEF-vdW": -0.1}}, "note": "An added molecule's energy is a small difference between two layers, which magnifies their errors several times."}, "structure_of_one_layer": {"molecules_per_nm²": 5.0, "cell_Å": [[-4.163, 2.404, 0.0], [0.0, -4.807, 0.0], [0.0, 0.0, 42.0]], "atoms_Å": ["Pt -1.39 -0.80 1.00 held", "Pt 0.00 -1.60 3.27 held", "Pt -2.81 0.04 5.58", "Pt -1.38 -0.63 7.74", "Pt -2.78 1.60 1.00 held", "Pt -1.39 0.80 3.27 held", "Pt -4.12 2.44 5.57", "Pt -2.80 -2.99 7.98", "Pt 0.00 -3.21 1.00 held", "Pt -2.78 -1.60 3.27 held", "Pt -1.38 -2.39 5.54", "Pt -4.12 -0.59 7.98", "S -1.39 -3.24 9.80", "C -1.27 -1.72 10.84", "C -0.65 -2.06 12.19", "C -0.36 -0.80 13.00", "C 0.24 -1.07 14.38", "C 0.55 0.21 15.14", "C 1.15 -0.02 16.53", "C 1.46 1.27 17.28", "C 2.05 1.06 18.67", "C 2.36 2.36 19.40", "C 2.93 2.16 20.81", "C 3.21 3.48 21.53", "C 3.75 3.29 22.95", "H -2.29 -1.31 10.94", "H -0.66 -0.98 10.30", "H 0.30 -2.60 12.02", "H -1.31 -2.75 12.75", "H 0.32 -0.15 12.42", "H -1.30 -0.22 13.12", "H -0.46 -1.69 14.98", "H 1.16 -1.67 14.27", "H 1.25 0.83 14.54", "H -0.37 0.81 15.24", "H 2.08 -0.62 16.44", "H 0.45 -0.63 17.13", "H 0.53 1.87 17.36", "H 2.16 1.88 16.67", "H 1.35 0.45 19.27", "H 2.97 0.45 18.59", "H 1.43 2.96 19.47", "H 3.06 2.96 18.80", "H 3.86 1.57 20.75", "H 2.22 1.56 21.41", "H 2.28 4.07 21.56", "H 3.93 4.07 20.93", "H 4.70 2.72 22.94", "H 3.03 2.73 23.57", "H 3.94 4.26 23.44"]}, "run_times": ["rev-vdW-DF2 relaxation of a molecule in VASP, with the learned potential PET-MAD-S choosing the steps, 2 runs (39 atoms): 254 to 431 s each on 32 vCPUs (AMD EPYC).", "single points of a molecule in VASP, in rev-vdW-DF2, optB88-vdW, BEEF-vdW (39 atoms): 370 s on 32 vCPUs (AMD EPYC).", "single points of a molecule in VASP, in r²SCAN+rVV10 (39 atoms): 375 s on 32 vCPUs (AMD EPYC).", "rev-vdW-DF2 relaxation of a molecule in VASP, with the learned potential PET-MAD-S choosing the steps (2 atoms): 160 s on 8 vCPUs (AMD EPYC).", "single points of a molecule in VASP, in rev-vdW-DF2, optB88-vdW, BEEF-vdW (2 atoms): 206 s on 8 vCPUs (AMD EPYC).", "single points of a molecule in VASP, in r²SCAN+rVV10 (2 atoms): 183 s on 8 vCPUs (AMD EPYC).", "search over packings with the learned potential PET-MAD-S and D3, 2 runs (50 to 54 atoms): 171 to 248 s each on 16 vCPUs (AMD EPYC).", "rev-vdW-DF2 relaxation in VASP, with the learned potential PET-MAD-S choosing the steps, 10 runs (12 to 50 atoms): 938 to 2,979 s each on 16 vCPUs (AMD EPYC, Intel Xeon).", "single points in VASP, in rev-vdW-DF2, optB88-vdW, BEEF-vdW, 5 runs (12 to 50 atoms): 1,531 to 2,577 s each on 16 vCPUs (AMD EPYC).", "single points in VASP, in r²SCAN+rVV10, 6 runs (12 to 104 atoms): 3,893 to 6,415 s each on 32 vCPUs (AMD EPYC, Intel Xeon).", "single points in VASP, in rev-vdW-DF2, with spin (50 atoms): 1,364 s on 16 vCPUs (AMD EPYC).", "search over packings with the learned potential PET-MAD-S and D3 (104 atoms): 584 s on 32 vCPUs (AMD EPYC).", "rev-vdW-DF2 relaxation in VASP, with the learned potential PET-MAD-S choosing the steps, 6 runs (54 to 104 atoms): 1,436 to 16,372 s each on 32 vCPUs (AMD EPYC, Intel Xeon).", "single points in VASP, in rev-vdW-DF2, optB88-vdW, BEEF-vdW, 3 runs (54 to 104 atoms): 1,332 to 3,936 s each on 32 vCPUs (AMD EPYC, Intel Xeon).", "single points in VASP, in rev-vdW-DF2, with spin, 2 runs (54 to 104 atoms): 1,098 to 1,313 s each on 32 vCPUs (AMD EPYC)."]}